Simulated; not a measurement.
{"formula": "KAlBr4", "space_group": "Pnna", "property": "effective masses", "method": {"name": "r²SCAN+rVV10 without spin–orbit coupling or phonons, as the bare bands' conductivity masses, averaged over each edge's carriers at 300 K", "program": "The DFT code and BoltzTraP2 26.3.1", "known_error": "In our tests against HSE06 with spin–orbit coupling, r²SCAN's mean masses were 8% off for the electrons of 12 semiconductors and 13% off for the holes of nine, which were mostly too light."}, "notes": ["A carrier's mass is the harmonic mean over directions.", "The distance to the next band is the least at one k-point, among the states within 0.1 eV of the edge.", "The remaining notes are on the crystal's structure and ground state.", "The gap of a halide in r²SCAN+rVV10 is typically 25 to 35% too narrow, by our tests."], "structure": {"cell": {"a": 7.622, "b": 10.12, "c": 10.104}, "sites": [["K", "4d", 0.1751, 0.25, 0.25], ["Al", "4c", 0.25, 0, 0.681], ["Br", "8e", 0.0112, 0.0458, 0.8156], ["Br", "8e", 0.1674, 0.6782, 0.9476]], "relaxed_in": "r²SCAN+rVV10", "starting_structure": "a guess, made by putting other elements into another crystal's structure, and relaxing or resizing it with learned potentials"}, "values": {"electron_mass_mₑ": 0.4, "electron_masses_by_direction_mₑ": {"along a": 0.38, "along b": 0.4, "along c": 0.4}, "electron_density_of_states_mass_mₑ": 0.39, "effective_density_of_conduction_states_at_300_K_per_cm3": 6.1e+18, "conduction_bottom_at": "Γ", "distance_to_the_next_conduction_band_eV": 0.48, "hole_mass_mₑ": 2.7, "hole_masses_by_direction_mₑ": {"along a": 1.4, "along b": 4.4, "along c": 6.8}, "hole_density_of_states_mass_mₑ": 2.9, "effective_density_of_valence_states_at_300_K_per_cm3": 1.2e+20, "valence_top_at": "Γ", "distance_to_the_next_valence_band_eV": 0.0}, "ground_state": {"method": "r²SCAN+rVV10", "program": "dft", "energy_above_hull_meV_per_atom": 0, "magnetic_order": "none"}, "run_times": {"this_property": ["r²SCAN+rVV10 single point with band energies, 6 runs (24 atoms, 3×3×3 k-mesh): from 8 s (bands at 20 k-points) to 48 s (bands at 320 k-points) on 16 vCPUs (AMD EPYC), summing to 2.5 min.", "BoltzTraP2, band interpolation and Boltzmann transport (24 atoms, 11 bands, 303 irreducible k-points): 6 s on 4 vCPUs (Intel Xeon).", "Together these used 41 vCPU-minutes."]}}